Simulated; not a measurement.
{"formula": "Y2GeRuO8", "space_group": "C2", "property": "surface energy and band edges", "of": {"face": "(2 0 -1)", "termination": "half a plane of YGe, with O at 0.09 Å beneath it as cut"}, "method": {"name": "r²SCAN on a slab", "program": "dft"}, "notes": ["The cut leaves half of one plane on each side, and a face that ends in a whole plane can have very different values.", "The cut breaks 14.6 Y–O (2.24 to 2.43 Å), 4.9 Ge–O (1.75 to 1.80 Å) and 4.9 Ru–O (2.30 Å) bonds per nm², for the two new faces together.", "The slab is bare and stoichiometric. A learned potential (PET-OMat) chose its cut and starting positions, from which r²SCAN relaxed it.", "The remaining notes are on the crystal's structure and ground state.", "r²SCAN can choose the wrong magnetic order, or give one to a crystal that really has none."], "caution": "The crystal's structure or ground state is in some doubt; see the notes after the results.", "structure": {"cell": {"a": 6.92, "b": 11.075, "c": 4.92, "beta": 131.24}, "sites": [["Y", "2a", 0, 0, 0], ["Y", "2b", 0, 0.2653, 0.5], ["Ge", "2a", 0, 0.5118, 0], ["Ru", "2b", 0, 0.724, 0.5], ["O", "4c", 0.1434, 0.8337, 0.4064], ["O", "4c", 0.1571, 0.4247, 0.9], ["O", "4c", 0.2183, 0.5976, 0.4112], ["O", "4c", 0.2259, 0.1712, 0.0533]], "relaxed_in": "r²SCAN", "starting_structure": "a guess, made by putting other elements into another crystal's structure, and relaxing or resizing it with learned potentials", "slab": {"atoms": 72, "thickness_A": 10.4, "surface_cell": {"a": 7.41, "b": 11.07, "gamma": 90.0}}}, "values": {"surface_energy_J_per_m2": null, "ionisation_energy_eV": null, "electron_affinity_eV": null}, "ground_state": {"method": "r²SCAN", "program": "dft", "energy_above_hull_meV_per_atom": 18, "magnetic_order": "antiferromagnetic"}, "notes_on_the_results": {"notes": ["The slab, or the cell that it's set against, may not have kept the crystal's state of spins and orbitals, since the slab has under a quarter of that cell's gap. More than 3.5 Å below the face, neighbouring atoms move 0.5 Å against each other as the slab relaxes, so it may no longer be a piece of this crystal. So its figures are unreliable, and none is given as a value.", "The remaining notes are on the crystal's structure and ground state.", "Without a U, the gap in r²SCAN of a compound with moments on an open d shell can be several times too narrow.", "The ground state leaves out spin–orbit coupling, which is strong on Ru, and can change or remove the moments, and with them the order and any gap."], "on_the_method": {"known_error": "None applies, since it gives no value."}}, "run_times": {"this_property": ["The learned potential PET-OMat, first guess at the structure, which DFT may not use (24 atoms): 9 s on 4 vCPUs (AMD EPYC).", "The learned potential PET-OMat, screening and relaxations of candidate slabs, 7 runs: from 80 s (at most 96 atoms, 1 face) to 9.1 min (at most 96 atoms, 10 faces) on 16 vCPUs, summing to 23 min.", "r²SCAN single point, 23 runs (spin-polarised): from 37 s (24 atoms, 5×5×5 k-mesh) to 20 min (72 atoms, 81 k-points, cell with vacuum) on 16 vCPUs (Intel Xeon), summing to 2.6 h.", "r²SCAN single point, 4 runs (spin-polarised, cell with vacuum): from 9.7 min (120 atoms, 54 k-points) to 28 min (144 atoms, 40 k-points) on 32 vCPUs (Intel Xeon), summing to 79 min.", "r²SCAN relaxation in a fixed cell, 5 runs (spin-polarised, cell with vacuum): from 2.8 min (72 atoms, 20 k-points, 2 steps) to 17 min (72 atoms, 36 k-points, 10 steps) on 16 vCPUs (Intel Xeon), summing to 32 min.", "HSE06 single point with band energies (24 atoms, 24 k-points, bands at 1 k-point, spin-polarised): 77 s on 16 vCPUs (Intel Xeon).", "r²SCAN single point with band energies (24 atoms, 24 k-points, bands at 1 k-point, spin-polarised): 49 s on 4 vCPUs (Intel Xeon).", "r²SCAN single point with band energies (24 atoms, 63 k-points, bands at 1 k-point, spin-polarised): 25 s on 16 vCPUs (Intel Xeon).", "HSE06 single point (48 atoms, 16 k-points, spin-polarised, cell with vacuum): 14 min on 16 vCPUs (Intel Xeon).", "Together these used 102 vCPU-hours.", "These runs were for 7 cuts of its faces together."]}}